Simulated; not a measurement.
{"material": "F-43m GaN(110) on Pnma YF₃(010)", "family": "junctions of semiconductors and insulators", "design": {"substrate": "YF3", "film": "GaN F-43m", "fit": 1}, "method": "One abrupt interface between two stoichiometric slabs in vacuum, at 0 K, with the film strained to the substrate. Indices are on the axes of each space group's standard setting. Each crystal was relaxed beforehand in r²SCAN+rVV10 in VASP. The learned potential PET-MAD ranked its faces and endings, and with D3 chose the arrangement, and but for magnetic metals and some other magnets set the film's thinning and inner displacements and each slab's far face, which DFT holds as they are. r²SCAN+rVV10 in our DFT code (PAW, 480 eV, dipole correction) relaxed up to 6 Å on each side of the interface, and the same atoms of each slab alone, for up to three pairs of endings. The values are those of the pair with the highest work of separation less the cost of its two cuts, which is the potential's less what the bare slabs gain in DFT. Band edges are those of the unstrained bulk crystals in HSE06, plus any spin–orbit shift from r²SCAN in VASP, lined up by the atoms' potentials in each slab's middle, and followed to the interface along any field there.", "check_against_measurements": {"summary": "The valence offsets were compared with published measurements on 103 pairs, whatever face was measured, and the conduction offsets on 40, many of them derived from measured gaps. They were 0.91 and 0.93 eV off (root mean square). Half of the valence offsets were within 0.38 eV, but 19 missed by over 1 eV, and the worst by 3.9 eV. Sorted afterwards, those with a face that is said to be made neutral by a partly filled plane, or with a warning of a field, did no better than predicting no change, and those with a gap of over 6 eV were about 1.2 eV off. The work and the dipole are unchecked. About a fifth of the library was added after this comparison: most of its magnets, ordered alloys and semimetals, every crystal of over 24 atoms, and those with Pr, Nd or a noble gas.", "properties": {"valence offset": {"bar": "missed, with a mean error in a change of 0.92 eV, against a bar of 0.35 and 1.76 for predicting no change", "least_change_taken_as_resolved": "0.95 eV"}, "conduction offset": {"bar": "missed, with a mean error in a change of 0.70 eV, against a bar of 0.35 and 1.42 for predicting no change", "least_change_taken_as_resolved": "0.95 eV"}}}, "known_limit": "Our DFT code often warns that a k-mesh, which is shifted off Γ, lacks the crystal's symmetry. For 107 bulk crystals with that warning, the HSE06 gaps were within 0.1 eV of VASP's. Its effect on the slabs is untested.", "warnings": ["Nothing tests how far the two crystals would react in time, or whether this interface could be grown. Other faces, endings or oxygen contents can give very different values."], "substrate": {"formula": "YF3", "space_group": "Pnma", "lattice_lengths_A": [6.37, 6.835, 4.34], "face": "(010)", "cells_in_the_ending": 1, "outer_planes_before_relaxing": "F₂, Y₂F₂ at 1.3 Å, F₂ at 2.6 Å", "on_the_relaxed_bare_face": "each element's outermost atom lies at a depth of 0.0 Å for F and 1.3 Å for Y", "hse06_gap_eV": 10.31, "r2scan_rvv10_gap_without_spin_orbit_coupling_eV": 8.72, "spin_orbit_coupling_included": true, "bare_ionisation_energy_eV": 10.79, "bare_electron_affinity_eV": 0.48}, "film": {"formula": "GaN", "space_group": "F-43m", "lattice_lengths_A": [4.497, 4.497, 4.497], "face": "(110)", "cells_in_the_ending": 1, "outer_planes_before_relaxing": "GaN, GaN at 1.6 Å", "on_the_relaxed_bare_face": "each element's outermost atom lies at a depth of 0.0 Å for N and 0.2 Å for Ga", "note": "The lattice lengths are the unstrained crystal's, and the bare levels the strained film's.", "hse06_gap_eV": 3.0, "r2scan_rvv10_gap_without_spin_orbit_coupling_eV": 2.14, "spin_orbit_coupling_included": true, "bare_ionisation_energy_eV": 6.61, "bare_electron_affinity_eV": 3.61}, "fit": "2 cells of GaN(110) on 1 of YF₃(010), with [001] along [001], in 27.6 Å² and 96 atoms; the film is strained by +0.2% and −3.5% in the plane and +1.6% along its normal", "values": {"valence_offset_eV": 4.59, "conduction_offset_eV": -2.72, "work_of_separation_J_per_m2": 1.22, "shortest_distance_across_A": 1.94, "interface_dipole_eV": 0.41, "alignment": "straddling (type I), with the lower conduction edge in GaN and the higher valence edge in GaN"}, "standard_errors": {}, "definitions": {"valence_offset_eV": "The film's valence edge less the substrate's.", "conduction_offset_eV": "The film's conduction edge less the substrate's.", "work_of_separation_J_per_m2": "The energy to part the interface into two relaxed slabs, with the film still strained.", "shortest_distance_across_A": "The shortest distance between an atom of the substrate and one of the film.", "interface_dipole_eV": "How far joining raises the film's levels against the substrate's, from where a common vacuum level puts them."}, "search": ["the learned potential PET-MAD, with D3's dispersion, relaxed 32 placings, and has a work of separation of 1.18 J/m² for this one", "YF₃ ends, before relaxing and in one cell of its face, in F₂, Y₂F₂ at 1.3 Å, F₂ at 2.6 Å", "GaN ends, before relaxing and in one cell of its face, in GaN, GaN at 1.6 Å"], "other_endings": [], "bonding": "shortest distance across 1.94 Å (Ga–F, the film's atom first); contacts within 1.17 times their covalent radii and 0.7 Å of both atoms' shortest: Ga–F 7.2 per nm² at 1.94–2.05 Å, N–Y 7.2 per nm² at 2.70–3.05 Å", "structure": {"cell_A": [[4.34, 0.0, 0.0], [0.0, 6.37, 0.0], [0.0, 0.0, 53.76]], "symbols": "F F Y Y F F F F F F Y Y F F F F F F Y Y F F F F F F Y Y F F F F F F Y Y F F F F F F Y Y F F F F Ga N Ga N Ga N Ga N Ga N Ga N Ga N Ga N Ga N Ga N Ga N Ga N Ga N Ga N Ga N Ga N Ga N Ga N Ga N Ga N Ga N Ga N Ga N Ga N", "substrate_atoms": 48, "positions_from_the_learned_potential_A": [[2.77, 4.19, 7.45], [3.74, 1.01, 7.45], [4.0, 5.56, 8.72], [2.51, 2.38, 8.72], [0.45, 3.32, 8.67], [1.73, 0.13, 8.67], [3.79, 1.05, 10.03], [2.72, 4.24, 10.03], [0.52, 5.33, 10.87], [1.65, 2.14, 10.87], [0.27, 0.84, 12.16], [1.89, 4.02, 12.16], [3.97, 3.05, 12.17], [2.54, 6.23, 12.17], [1.66, 2.13, 13.45], [0.51, 5.31, 13.45], [2.68, 4.24, 14.31], [3.83, 1.06, 14.31], [4.07, 5.54, 15.59], [2.44, 2.35, 15.59], [0.37, 3.32, 15.59], [1.8, 0.13, 15.59], [3.83, 1.06, 16.87], [2.68, 4.24, 16.87], [0.51, 5.31, 17.73], [1.66, 2.13, 17.73], [0.27, 0.83, 19.01], [1.9, 4.02, 19.01], [3.97, 3.05, 19.01], [2.54, 6.24, 19.01], [1.66, 2.13, 20.28], [0.51, 5.31, 20.28], [2.68, 4.24, 21.15], [3.83, 1.06, 21.15], [4.07, 5.54, 22.42], [2.42, 2.33, 22.42], [0.36, 3.33, 22.46], [1.8, 0.12, 22.44], [3.83, 1.06, 23.71], [2.64, 4.25, 23.68], [0.47, 5.33, 24.65], [1.64, 2.11, 24.6], [0.16, 0.85, 25.95], [1.91, 4.04, 25.77], [3.9, 3.06, 25.77], [2.6, 6.23, 25.75], [1.44, 2.28, 27.11], [0.96, 5.47, 27.25], [0.31, 0.85, 46.08], [1.19, 2.44, 46.31], [2.28, 5.63, 44.71], [3.35, 0.85, 44.67], [0.1, 0.85, 43.04], [1.2, 5.63, 43.06], [2.26, 5.63, 41.45], [3.36, 0.85, 41.45], [0.09, 0.85, 39.83], [1.19, 5.63, 39.83], [2.26, 2.44, 38.22], [3.36, 0.85, 38.22], [0.09, 0.85, 36.6], [1.19, 2.44, 36.6], [2.26, 5.63, 34.99], [3.36, 0.85, 34.99], [0.09, 0.85, 33.37], [1.18, 5.63, 33.39], [2.27, 5.62, 31.79], [3.35, 0.85, 31.76], [0.1, 0.84, 30.13], [1.18, 5.64, 30.19], [2.39, 5.65, 28.71], [3.42, 0.84, 28.46], [0.31, 4.04, 46.08], [1.19, 5.63, 46.31], [2.28, 2.44, 44.71], [3.35, 4.04, 44.67], [0.1, 4.04, 43.04], [1.2, 2.44, 43.06], [2.26, 2.44, 41.45], [3.36, 4.04, 41.45], [0.09, 4.04, 39.83], [1.19, 2.44, 39.83], [2.26, 5.63, 38.22], [3.36, 4.04, 38.22], [0.09, 4.04, 36.6], [1.19, 5.63, 36.6], [2.26, 2.44, 34.99], [3.36, 4.04, 34.99], [0.09, 4.04, 33.37], [1.18, 2.45, 33.39], [2.26, 2.45, 31.79], [3.37, 4.04, 31.76], [0.1, 4.05, 30.09], [1.17, 2.44, 30.19], [2.44, 2.41, 28.78], [3.28, 4.04, 28.53]], "relaxed_positions_A": [[2.77, 4.19, 7.45], [3.74, 1.01, 7.45], [4.0, 5.56, 8.72], [2.51, 2.38, 8.72], [0.45, 3.32, 8.67], [1.73, 0.13, 8.67], [3.79, 1.05, 10.03], [2.72, 4.24, 10.03], [0.52, 5.33, 10.87], [1.65, 2.14, 10.87], [0.27, 0.84, 12.16], [1.89, 4.02, 12.16], [3.97, 3.05, 12.17], [2.54, 6.23, 12.17], [1.66, 2.13, 13.45], [0.51, 5.31, 13.45], [2.68, 4.24, 14.31], [3.83, 1.06, 14.31], [4.07, 5.54, 15.59], [2.44, 2.35, 15.59], [0.37, 3.32, 15.59], [1.8, 0.13, 15.59], [3.83, 1.06, 16.87], [2.68, 4.24, 16.87], [0.51, 5.31, 17.73], [1.66, 2.13, 17.73], [0.27, 0.83, 19.01], [1.9, 4.02, 19.01], [3.97, 3.05, 19.01], [2.54, 6.24, 19.01], [1.66, 2.13, 20.28], [0.51, 5.31, 20.28], [2.68, 4.24, 21.15], [3.83, 1.06, 21.15], [4.07, 5.55, 22.43], [2.43, 2.34, 22.43], [0.36, 3.33, 22.44], [1.8, 0.13, 22.42], [3.83, 1.06, 23.7], [2.64, 4.26, 23.66], [0.47, 5.33, 24.63], [1.63, 2.11, 24.59], [0.17, 0.85, 25.95], [1.91, 4.04, 25.76], [3.89, 3.05, 25.75], [2.6, 6.23, 25.73], [1.44, 2.29, 27.1], [0.97, 5.47, 27.24], [0.3, 0.85, 46.07], [1.19, 2.45, 46.3], [2.28, 5.63, 44.69], [3.35, 0.85, 44.65], [0.1, 0.85, 43.02], [1.2, 5.63, 43.05], [2.26, 5.63, 41.43], [3.36, 0.85, 41.43], [0.09, 0.85, 39.82], [1.19, 5.63, 39.82], [2.26, 2.45, 38.2], [3.36, 0.85, 38.2], [0.09, 0.85, 36.59], [1.19, 2.45, 36.59], [2.26, 5.63, 34.97], [3.36, 0.85, 34.97], [0.09, 0.86, 33.36], [1.18, 5.63, 33.37], [2.27, 5.63, 31.77], [3.35, 0.86, 31.74], [0.1, 0.85, 30.11], [1.18, 5.64, 30.17], [2.4, 5.66, 28.69], [3.43, 0.85, 28.43], [0.3, 4.04, 46.07], [1.19, 5.63, 46.3], [2.28, 2.45, 44.69], [3.35, 4.04, 44.65], [0.1, 4.04, 43.02], [1.2, 2.45, 43.05], [2.26, 2.45, 41.43], [3.36, 4.04, 41.43], [0.09, 4.04, 39.82], [1.19, 2.45, 39.82], [2.26, 5.63, 38.2], [3.36, 4.04, 38.2], [0.09, 4.04, 36.59], [1.19, 5.63, 36.59], [2.26, 2.45, 34.97], [3.36, 4.04, 34.97], [0.09, 4.04, 33.36], [1.18, 2.45, 33.37], [2.26, 2.46, 31.77], [3.37, 4.04, 31.73], [0.09, 4.05, 30.06], [1.17, 2.44, 30.16], [2.45, 2.42, 28.75], [3.3, 4.05, 28.48]], "largest_force_eV_per_A": 0.04}, "run_times": ["structure search with the learned potential PET-MAD and D3 (96 atoms): 205 s on 16 vCPUs (Intel Xeon).", "r²SCAN+rVV10 potentials and edges of a bulk crystal in our DFT code, 2 runs (2 to 16 atoms): 5 to 6 s each on 16 vCPUs (AMD EPYC).", "HSE06 band edges of a bulk crystal in our DFT code, 2 runs (2 to 16 atoms): 4 to 9 s each on 16 vCPUs (AMD EPYC, Intel Xeon).", "r²SCAN+rVV10 relaxation of a slab in our DFT code, 3 runs (48 to 96 atoms): 58 to 199 s each on 16 vCPUs (AMD EPYC).", "r²SCAN+rVV10 single point of a slab in our DFT code, 3 runs (48 to 96 atoms): 29 to 151 s each on 16 vCPUs (AMD EPYC)."]}